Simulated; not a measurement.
{"material": "amorphous Si₈₇Al₁₃ oxide", "family": "silicate, aluminate and oxynitride glasses", "design": {"Al": 13, "Mg": 0, "Sr": 0, "La": 0, "Y": 0, "Sc": 0, "Ta": 0, "Ti": 0, "nitrogen": 0}, "nominal_atomic_percent": {"Si": 29.64, "Al": 4.43, "O": 65.93}, "method": "One small cell of this glass, which a learned potential quenched from the melt. r²SCAN in the DFT code relaxed the atoms without spin, in a cell whose volume the potential had set, and HSE06 was run on the result. A gap lies between a cell's highest filled and lowest empty levels at Γ, so tail and defect states count. The formation energy is from the elements' crystals and O₂ and N₂ molecules, with no correction. The quench is many orders of magnitude faster than any real melt's, and the glass has no hydrogen or pores, so a deposited film may be denser or lighter. This composition may crystallise or unmix when it is really melted.", "check_against_measurements": "None of these values has been checked against measurements.", "atoms_in_the_cell": {"Al": 4, "O": 54, "Si": 24}, "shows_crystalline_order": false, "formation_energy_ev_per_atom": -2.913, "r2scan_gap_ev": 4.885, "hse06_gap_ev": 5.993, "relaxation": {"converged": true, "steps": 6, "energy_change_ev": -0.097, "largest_force_left_ev_per_angstrom": 0.039}, "structure_from_the_learned_potential": {"cubic_cell_side_angstrom": 10.701, "positions_angstrom": {"Al": [[3.046, 9.849, 10.001], [3.894, 1.291, 8.641], [3.244, 6.911, 3.3], [10.095, 10.531, 1.324]], "O": [[8.223, 4.961, 1.834], [3.209, 6.501, 1.466], [9.22, 7.356, 3.546], [0.5, 1.004, 1.928], [7.187, 6.553, 7.811], [1.926, 2.902, 0.617], [3.856, 9.937, 6.609], [2.497, 2.827, 6.367], [4.21, 1.431, 4.781], [2.918, 1.655, 2.641], [5.422, 7.889, 6.554], [3.742, 2.744, 9.501], [1.744, 5.383, 6.442], [6.935, 0.779, 9.836], [6.374, 10.189, 7.534], [10.67, 9.113, 0.504], [10.585, 7.131, 5.799], [2.585, 0.191, 0.56], [8.806, 3.051, 3.643], [9.296, 0.7, 0.091], [0.3, 3.514, 7.745], [8.936, 2.757, 6.407], [6.384, 3.822, 3.262], [4.737, 3.819, 5.437], [8.951, 5.186, 5.158], [5.925, 6.222, 1.446], [0.605, 9.184, 8.694], [3.16, 8.114, 10.089], [8.0, 7.634, 5.716], [8.731, 2.639, 9.137], [8.307, 7.536, 1.25], [1.774, 6.487, 4.003], [2.349, 7.978, 5.987], [1.237, 10.32, 6.409], [5.956, 9.86, 4.977], [4.314, 4.063, 0.988], [4.732, 1.805, 7.249], [2.771, 5.226, 10.02], [4.37, 5.396, 3.349], [2.339, 0.313, 8.669], [9.106, 9.841, 2.568], [2.626, 10.128, 4.234], [0.878, 6.945, 10.266], [6.266, 5.786, 5.229], [4.814, 10.489, 2.779], [6.782, 8.66, 9.558], [4.402, 8.077, 3.652], [6.837, 8.609, 2.928], [7.478, 6.04, 10.143], [9.254, 7.735, 9.196], [0.322, 3.571, 5.099], [10.403, 0.98, 7.958], [4.656, 10.47, 9.434], [7.684, 2.554, 1.095]], "Si": [[7.517, 6.162, 1.031], [9.211, 6.796, 5.042], [1.424, 6.716, 5.561], [6.687, 6.916, 6.328], [1.926, 1.418, 1.373], [2.458, 6.738, 10.553], [8.41, 8.422, 2.614], [6.28, 10.171, 9.156], [7.797, 3.51, 2.434], [5.412, 9.506, 6.433], [0.896, 10.597, 7.959], [2.512, 9.574, 5.76], [9.394, 3.615, 5.066], [3.62, 0.574, 3.576], [8.166, 1.717, 10.415], [3.129, 3.71, 10.581], [4.56, 5.459, 1.676], [4.05, 2.472, 5.979], [5.531, 4.664, 4.36], [10.638, 8.253, 9.879], [1.24, 3.835, 6.432], [9.725, 2.472, 7.844], [7.687, 7.317, 9.161], [5.509, 9.225, 3.545]]}}, "structure_relaxed_by_dft": {"cubic_cell_side_angstrom": 10.701, "positions_angstrom": {"Al": [[3.042, 9.849, 10.001], [3.89, 1.319, 8.645], [3.251, 6.884, 3.315], [10.062, 10.552, 1.354]], "O": [[8.241, 4.976, 1.818], [3.231, 6.492, 1.481], [9.268, 7.418, 3.499], [0.491, 0.988, 1.978], [7.243, 6.589, 7.802], [1.906, 2.854, 0.614], [3.848, 9.909, 6.642], [2.493, 2.816, 6.342], [4.215, 1.399, 4.779], [2.915, 1.629, 2.647], [5.458, 7.903, 6.558], [3.737, 2.789, 9.481], [1.773, 5.378, 6.447], [6.965, 0.781, 9.832], [6.372, 10.211, 7.54], [10.641, 9.094, 0.597], [10.576, 7.074, 5.767], [2.552, 0.149, 0.581], [8.844, 3.032, 3.594], [9.36, 0.724, 0.047], [0.314, 3.514, 7.725], [8.949, 2.784, 6.372], [6.422, 3.831, 3.261], [4.738, 3.797, 5.418], [8.929, 5.184, 5.045], [5.925, 6.171, 1.399], [0.643, 9.237, 8.799], [3.171, 8.102, 10.103], [7.999, 7.614, 5.654], [8.724, 2.65, 9.099], [8.247, 7.576, 1.23], [1.779, 6.45, 4.004], [2.321, 7.968, 5.987], [1.242, 10.31, 6.446], [5.926, 9.886, 4.982], [4.274, 4.031, 1.007], [4.725, 1.813, 7.245], [2.735, 5.219, 10.058], [4.397, 5.385, 3.341], [2.345, 0.35, 8.689], [8.96, 9.91, 2.524], [2.629, 10.113, 4.265], [0.872, 6.961, 10.298], [6.25, 5.775, 5.265], [4.79, 10.443, 2.767], [6.792, 8.677, 9.555], [4.372, 8.064, 3.718], [6.804, 8.532, 2.992], [7.507, 6.041, 10.121], [9.261, 7.794, 9.224], [0.331, 3.619, 5.081], [10.41, 0.999, 7.958], [4.662, 10.5, 9.453], [7.723, 2.562, 1.07]], "Si": [[7.521, 6.167, 1.009], [9.21, 6.792, 4.969], [1.423, 6.696, 5.556], [6.709, 6.925, 6.324], [1.905, 1.387, 1.397], [2.446, 6.74, 10.564], [8.376, 8.451, 2.603], [6.282, 10.185, 9.16], [7.829, 3.516, 2.406], [5.41, 9.52, 6.445], [0.901, 10.618, 7.989], [2.505, 9.561, 5.786], [9.409, 3.621, 5.017], [3.614, 0.543, 3.575], [8.209, 1.718, 10.388], [3.094, 3.689, 10.595], [4.563, 5.425, 1.675], [4.041, 2.449, 5.966], [5.551, 4.648, 4.364], [10.634, 8.286, 9.948], [1.247, 3.838, 6.416], [9.727, 2.486, 7.815], [7.709, 7.338, 9.166], [5.493, 9.21, 3.571]]}}, "run_times": ["a learned potential's quench at 7 K/ps in LAMMPS, 4 melts to a run, 4 runs (399 to 402 atoms): 2,742 to 4,187 s each on 4 vCPUs (AMD EPYC, Intel Xeon).", "a learned potential's quench of 6 small cells in LAMMPS (82 atoms): 323 s on 4 vCPUs (Intel Xeon).", "r²SCAN relaxation, 6 runs (80 to 82 atoms): 19 to 41 s each on 16 vCPUs (AMD EPYC, Intel Xeon).", "r²SCAN single point, 6 runs (80 to 82 atoms): 6 to 11 s each on 16 vCPUs (AMD EPYC, Intel Xeon).", "HSE06 single point, 6 runs (80 to 82 atoms): 13 to 27 s each on 16 vCPUs (AMD EPYC, Intel Xeon)."]}